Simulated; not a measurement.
{"series": "Adsorption of ammonia and the methylamines on W(110), with half a layer of O in threefold hollows (2×1)", "what_changes": "the number of methyl groups", "about": "These values are gathered from the members' own records, and the series may have further members that aren't given here. A pair of members is compared in the methods that have both. The methods disagree on it if two put it in opposite orders, each by more than any stated margin, and it's otherwise too close to tell if one is within that margin. Signs are counted likewise. A percentage is null where the mean size is within the margin. Agreement between methods doesn't show that they're right.", "quantities": [{"quantity": "adsorption energy, in eV", "methods_and_checks": ["Plane-wave PAW DFT, with one adsorbate in a periodic slab's cell. A learned potential proposed the poses, r²SCAN+rVV10 relaxed the best, and the other functionals took its lowest structure, which they relaxed again on metals and left as it was elsewhere, so another form may be lower in them. Each value is for the lowest structure found in which the adsorbate stays whole, counted from the clean slab and the free adsorbate, and is negative for binding. A member that reacted in every start, or in effect in its lowest structure, is missing. Reactions weren't searched for and no barrier was calculated, so a member with no remark on a lower product may be only metastable too. Members can also differ in their cell, as each one's coverage shows, and unlike surfaces in their slab's thickness and in how fully they're ended."], "members": [{"member": "NH3", "note": "0.9 per nm²; N bonded to the surface's W at 2.29 Å; its class is unchecked against measurements", "r²SCAN+rVV10": -1.2, "rev-vdW-DF2": -1.1, "vdW-DF2": -0.87, "RPBE": -0.57}, {"member": "HNMe2", "note": "0.9 per nm²; N bonded to the surface's W at 2.36 Å; its class is unchecked against measurements", "r²SCAN+rVV10": -1.39, "rev-vdW-DF2": -1.25, "vdW-DF2": -1.01}, {"member": "NMe3", "note": "0.9 per nm²; N bonded to the surface's W at 2.64 Å; its class is unchecked against measurements", "r²SCAN+rVV10": -1.01, "rev-vdW-DF2": -0.85, "vdW-DF2": -0.74}], "agreement": {"margin": 0.05, "all methods": {"on_each_member's_sign": {"agree": 3, "disagree": 0}, "on_each_pair's_order": {"agree": 3, "disagree": 0}}, "rev-vdW-DF2 against r²SCAN+rVV10": {"on_each_member's_sign": {"agree": 3, "disagree": 0}, "on_each_pair's_order": {"agree": 3, "disagree": 0}, "mean_difference": 0.133, "mean_absolute_difference_as_percent_of_the_mean_size": 11.1, "mean_absolute_difference_in_changes_between_members_as_percent_of_their_mean_size": 15.8}, "vdW-DF2 against r²SCAN+rVV10": {"on_each_member's_sign": {"agree": 3, "disagree": 0}, "on_each_pair's_order": {"agree": 3, "disagree": 0}, "mean_difference": 0.327, "mean_absolute_difference_as_percent_of_the_mean_size": 27.2, "mean_absolute_difference_in_changes_between_members_as_percent_of_their_mean_size": 28.9}}}]}